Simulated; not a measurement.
{"title": "Diffusion of Ta through Ni₃Si, as an interstitial", "series": ["Guests in Ni₃Si, between the sites", "Ta in silicides, between the sites"], "method": "Plane-wave PAW DFT in our DFT code, in a neutral periodic cell of the ideal crystal, of fixed size, at 0 K, with no zero-point energy or spin–orbit coupling. The learned potential PET-MAD-S 1.6 proposed starting structures, and gives none of the values. r²SCAN relaxed them with quicker settings: a 2×2×2 k-mesh, a smearing of 0.2 eV, coarser grids, larger cores for a host's late metals, and plane waves that fade out around 390 eV. r²SCAN's energies are single points at those structures, on a 7×7×7 mesh (interpolated from a coarser one) with that cutoff at 510 eV and a search for lower electronic and magnetic states, and are extrapolated from a smearing of 0.1 eV to none. PBEsol, RPBE and optB86b-vdW gave single points on the coarse mesh, with spin only where r²SCAN has moments and with those structures stretched to each one's own lattice, and take r²SCAN's correction for the mesh. Tantalum has 13 valence electrons.", "search": "The potential found 13 forms and tried 105 paths between them. r²SCAN then made 24 relaxations, screened the saddles that could matter by single points, and made 14 climbing-image elastic bands, from bent starts. No saddle's vibrations were calculated. The search lets the guest push out a host atom that stays near, but adds no other defect to the ideal crystal. This is diffusion through the perfect lattice, while in a real film grain boundaries are often much faster.", "definitions": "The migration barrier is the highest saddle of the lowest path found on which the guest can travel without end, over the defect's lowest form. The highest saddle over the guest's own element is the solution energy plus the barrier. The guest comes from body-centred cubic Ta. A relaxation volume is by how much the defect would swell a free crystal, and directions are on the conventional cell's three axes.", "known_errors": "Interstitials' barriers in compounds haven't been checked against measurements. In tests, a final mesh 1.6 times as dense moved 9 barriers by 0.01 eV on average (0.4% of their size, and 0.03 eV at most), and 21 vacancies' formation energies by 0.03 eV on average (1.4% of their size, and 0.13 eV at most). Cells of twice the size moved 14 barriers by 0.09 eV on average (3.0% of their size, and 0.39 eV at most), and 12 vacancies' formation energies by 0.07 eV on average (2.3% of their size, and 0.29 eV at most). VASP in our DFT code's place moved 7 barriers by 0.01 eV on average (0.3% of their size, and 0.02 eV at most), and 4 vacancies' formation energies by 0.01 eV on average (0.3% of their size, and 0.02 eV at most). The search can miss a lower path or form. Of 53 routes that a test searched again, twice as hard and with other potentials, 4 ended with a saddle or a resting form over 0.1 eV lower, and 2 with one that much higher, by up to 23% of the barrier. ", "doubts": ["Some of these results are doubtful; see the notes after them."], "host": {"name": "Ni₃Si", "structure": "Cu₃Au type", "space_group": "Pm-3m (221)", "r²SCAN lattice constants, Å": [3.464, 3.464, 3.464], "r²SCAN bulk modulus, GPa": 240, "supercell": "108 sites, at least 10.39 Å from their images", "formation energy, eV per atom": {"r²SCAN": -0.43, "PBEsol": -0.53, "RPBE": -0.43, "optB86b-vdW": -0.45}, "r²SCAN mean Bader charges, e": {"Ni": -0.16, "Si": 0.47}, "r²SCAN chemical potentials, in eV from the pure elements'": {"Ni-rich": {"Ni": 0.0, "Si": -1.74}, "Si-rich": {"Ni": -0.58, "Si": 0.0}}}, "values": {"migration barrier, eV": {"r²SCAN": 2.16, "PBEsol": 2.15, "RPBE": 1.87, "optB86b-vdW": 1.95}, "solution energy, eV": {"r²SCAN": 4.11, "PBEsol": 4.08, "RPBE": 3.44, "optB86b-vdW": 3.66}, "highest saddle over the guest's own element, eV": {"r²SCAN": 6.27, "PBEsol": 6.24, "RPBE": 5.31, "optB86b-vdW": 5.61}, "directions": "That barrier is for travel in all three dimensions.", "agreement": "r²SCAN, PBEsol, RPBE and optB86b-vdW put the migration barrier from 1.87 to 2.16 eV, a spread of 13% of r²SCAN's value."}, "rates": {"about": "Each is log₁₀ of a rate in s⁻¹, as ν exp(−E/kT) with that functional's energy. ν is 2.1 THz, the frequency in a sine-shaped well of the limiting hop's r²SCAN height, length and mass. That leaves out the entropy and the number of equivalent hops, which can add two or more decades, and an error of 0.1 eV is 0.75 decades at 400 °C.", "one interstitial's passages over the highest saddle": {"100 °C": {"r²SCAN": -16.9, "PBEsol": -16.8, "RPBE": -13.0, "optB86b-vdW": -14.0}, "400 °C": {"r²SCAN": -3.9, "PBEsol": -3.8, "RPBE": -1.7, "optB86b-vdW": -2.3}, "800 °C": {"r²SCAN": 2.2, "PBEsol": 2.2, "RPBE": 3.5, "optB86b-vdW": 3.2}}}, "the lowest form, in r²SCAN": {"form": "The guest is on a site of Ni, 0.19 Å from its centre. Empty or shared site: Ni (2.3 Å from the guest). An atom of Ni (2.5 Å from the guest) lies off the sites, 2.09 Å from an atom of Ni. An atom of Ni (2.5 Å from the guest) lies off the sites, 2.09 Å from an atom of Ni.", "guest's nearest atoms' distances, Å": {"Ni": [2.51, 2.51, 2.51, 2.52, 2.52, 2.57, 2.58, 2.58, 2.61, 3.22], "Si": [2.67, 2.67, 2.69, 2.69]}, "guest's Bader charge, e": 1.4, "guest's Bader volume, Å³": 11.8, "guest's moment, μB": 0.0, "relaxation volume, Å³": 27.6, "atoms around the guest (x y z from it, Å)": "Ni -1.88 -1.62 0.40; Ni 1.88 -1.62 0.40; Ni 0.00 -1.60 1.94; Ni 1.04 -1.55 -1.68; Ni -1.04 -1.55 -1.68; Ni 0.00 1.96 -1.66; Ni -1.75 1.90 0.10; Ni 1.75 1.90 0.10; Ni 0.00 1.85 1.83; Si -1.96 0.40 -1.76; Si 1.96 0.40 -1.76; Si -1.84 0.17 1.96; Si 1.84 0.17 1.96; Ni 0.00 -3.22 0.03; Ni 0.00 0.13 -3.26; Ni -3.47 0.18 0.11; Ni 3.47 0.18 0.11"}, "the highest saddle, in r²SCAN": {"on a hop in which": "an atom of Ni moves 2.48 Å, an atom of Ni moves 2.48 Å, the guest moves 2.45 Å, an atom of Ni moves 1.03 Å and an atom of Ni moves 1.03 Å", "guest's nearest atoms' distances, Å": {"Ni": [2.19, 2.19, 2.22, 2.62, 2.74, 2.74, 2.84, 2.84], "Si": [2.36, 2.82]}, "guest's Bader charge, e": 1.28, "guest's Bader volume, Å³": 11.7, "guest's moment, μB": 0.0, "relaxation volume, Å³": 32.0, "atoms around the guest (x y z from it, Å)": "Ni 1.34 -1.05 1.38; Ni -1.38 -1.05 -1.34; Ni -1.22 1.39 1.22; Si 1.33 1.43 -1.33; Ni -0.74 -2.41 0.74; Ni -0.81 -0.70 2.52; Ni -2.52 -0.70 0.81; Si 1.00 -2.44 -1.00; Ni 2.60 -0.66 -0.92; Ni 0.92 -0.66 -2.60; Si -2.48 1.10 -0.98; Si 0.98 1.10 2.48; Ni -0.75 1.03 -2.66; Ni 2.66 1.03 0.75; Ni 0.96 2.70 0.73; Ni -0.73 2.70 -0.96"}, "path": {"about": "Energies here are r²SCAN's with the quicker settings, over form A, which is the lowest with the final ones. These hops can be repeated without end, and each round advances the guest by 2.45 Å along [1 -1 0] on average.", "forms": {"A": {"energy, eV": 0.0, "form": "The guest is on a site of Ni, 0.19 Å from its centre. Empty or shared site: Ni (2.3 Å from the guest). An atom of Ni (2.5 Å from the guest) lies off the sites, 2.09 Å from an atom of Ni. An atom of Ni (2.5 Å from the guest) lies off the sites, 2.09 Å from an atom of Ni."}, "B": {"energy, eV": 0.53, "form": "The guest is on a site of Ni, 0.05 Å from its centre. Empty or shared site: Ni (3.5 Å from the guest). An atom of Ni (3.6 Å from the guest) lies off the sites, 2.03 Å from an atom of Ni. An atom of Ni (3.6 Å from the guest) lies off the sites, 2.03 Å from an atom of Ni."}, "C": {"energy, eV": 0.45, "form": "The guest is on a site of Ni, 0.07 Å from its centre. Empty or shared site: Ni (3.4 Å from the guest). An atom of Ni (2.4 Å from the guest) lies off the sites, 2.04 Å from an atom of Ni. An atom of Ni (4.4 Å from the guest) lies off the sites, 2.04 Å from an atom of Ni."}}, "hops": [{"from": "A", "to": "B", "in which": "an atom of Ni moves 2.17 Å, an atom of Ni moves 1.1 Å and an atom of Ni moves 1.09 Å", "top, eV": 1.69}, {"from": "B", "to": "C", "in which": "an atom of Ni moves 1.54 Å and an atom of Ni moves 1.52 Å", "top, eV": 0.85}, {"from": "C", "to": "C", "in which": "an atom of Ni moves 2.48 Å, an atom of Ni moves 2.48 Å, the guest moves 2.45 Å, an atom of Ni moves 1.03 Å and an atom of Ni moves 1.03 Å", "top, eV": 2.27}, {"from": "C", "to": "B", "in which": "an atom of Ni moves 1.54 Å and an atom of Ni moves 1.52 Å", "top, eV": 0.85}, {"from": "B", "to": "A", "in which": "an atom of Ni moves 2.17 Å, an atom of Ni moves 1.1 Å and an atom of Ni moves 1.09 Å", "top, eV": 1.69}]}, "notes_on_the_results": {"doubts": ["With the quicker settings r²SCAN also found a structure 0.11 eV under the lowest interstitial, in which the defect has come apart or disordered the host. It isn't counted."]}, "run_times": ["r²SCAN relaxation of the perfect supercell, in our DFT code (108 atoms): 38 s on 16 vCPUs (AMD EPYC).", "r²SCAN single points at the full cutoff, on the fine mesh with a search for lower electronic states, and on the coarse mesh, in our DFT code, 4 runs (108 to 109 atoms): 39 to 80 s each on one H100.", "single points in PBEsol, RPBE, optB86b-vdW, in our DFT code, 2 runs (108 to 109 atoms): 23 to 28 s each on one H100.", "relaxations of a reference crystal or molecule in each functional, in our DFT code, 8 runs (1 to 8 atoms): 5 to 20 s each on 8 vCPUs (AMD EPYC).", "a search for forms and paths with the learned potential PET-MAD-S 1.6, which only proposes structures (109 atoms): 5,082 s on 8 vCPUs (AMD EPYC).", "a stretch of the search for the lowest path, which is many r²SCAN relaxations and elastic bands, in our DFT code (109 atoms): 331 s on one H100."]}